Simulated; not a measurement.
{"series": "Local modes of Si_C–H_i in 4H-SiC, by charge", "what_changes": "the charge", "about": "These values are gathered from the members' own records, and the series may have further members that aren't given here. A pair of members is compared in the methods that have both. The methods disagree on it if two put it in opposite orders, each by more than any stated margin, and it's otherwise too close to tell if one is within that margin. Signs are counted likewise. A percentage is null where the mean size is within the margin. Agreement between methods doesn't show that they're right.", "quantities": [{"quantity": "the harmonic wavenumber of the highest local vibrational mode of the defect's light atoms and their neighbours, in cm⁻¹", "methods_and_checks": ["Plane-wave PAW DFT in VASP, by finite displacements, in cells of 64 to 224 sites. Each method relaxes the defect itself, on one fixed lattice. A mode counts as local only outside the host's phonon bands, so a defect with none may still vibrate faster than one whose mode lies in a gap between them. Another method's value is for the mode that is highest in r²SCAN, though it may not be that method's own highest. It's r²SCAN's value times their ratio, which may be from a smaller cell or fewer k-points. A small v is a vacancy. For modes of H, r²SCAN passed a check against 43 measured lines, mostly stretches, in Si, Ge, III–V and II–VI compounds and oxides. Taking the anharmonic fundamental where one is given, it was 3.3% off on average and 12% at worst, and its changes between defects in one host were 15% off, with the right sign in all 61 that were over 3%. Ten of those stretches have only a harmonic value, which was 5% too high on average. With the same anharmonic shifts, HSE06 was about 4% off (mostly too high), PBEsol 6% (mostly too low) and RPBE 3%."], "members": [{"member": "-1", "note": "In r²SCAN it lies 102% above the host's phonon bands. The light atom with the largest share is H (98%), which is nearest to Si at 1.56 Å and Si at 1.82 Å.", "r²SCAN": 1930.0, "HSE06": 1936.0, "PBEsol": 1863.0, "RPBE": 1879.0}, {"member": "+1", "note": "In r²SCAN it lies 128% above the host's phonon bands. The light atom with the largest share is H (97%), which is nearest to Si at 1.48 Å and Si at 1.77 Å.", "r²SCAN": 2184.0, "HSE06": 2196.0, "PBEsol": 2036.0, "RPBE": 2080.0}], "agreement": {"margin": 10.0, "all methods": {"on_each_member's_sign": {"agree": 2, "disagree": 0}, "on_each_pair's_order": {"agree": 1, "disagree": 0}}, "HSE06 against r²SCAN": {"on_each_member's_sign": {"agree": 2, "disagree": 0}, "on_each_pair's_order": {"agree": 1, "disagree": 0}, "mean_difference": 9.0, "mean_absolute_difference_as_percent_of_the_mean_size": 0.4, "mean_absolute_difference_in_changes_between_members_as_percent_of_their_mean_size": 2.4}, "PBEsol against r²SCAN": {"on_each_member's_sign": {"agree": 2, "disagree": 0}, "on_each_pair's_order": {"agree": 1, "disagree": 0}, "mean_difference": -108.0, "mean_absolute_difference_as_percent_of_the_mean_size": 5.2, "mean_absolute_difference_in_changes_between_members_as_percent_of_their_mean_size": 31.9}, "RPBE against r²SCAN": {"on_each_member's_sign": {"agree": 2, "disagree": 0}, "on_each_pair's_order": {"agree": 1, "disagree": 0}, "mean_difference": -77.5, "mean_absolute_difference_as_percent_of_the_mean_size": 3.8, "mean_absolute_difference_in_changes_between_members_as_percent_of_their_mean_size": 20.9}}}]}